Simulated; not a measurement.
{"material": "I-4 ZnAl₂Te₄(100) on Pca2₁ PtGeSe(010)", "family": "junctions of semiconductors and insulators", "design": {"substrate": "PtGeSe", "film": "ZnAl2Te4", "fit": 1}, "method": "One abrupt interface between two stoichiometric slabs in vacuum, at 0 K, with the film strained to the substrate. Indices are on the axes of each space group's standard setting. Each crystal was relaxed beforehand in r²SCAN+rVV10 in VASP. The learned potential PET-MAD ranked its faces and endings, and with D3 chose the arrangement, and but for magnetic metals and some other magnets set the film's thinning and inner displacements and each slab's far face, which DFT holds as they are. r²SCAN+rVV10 in our DFT code (PAW, 480 eV, dipole correction) relaxed up to 6 Å on each side of the interface, and the same atoms of each slab alone, for up to three pairs of endings. The values are those of the pair with the highest work of separation less the cost of its two cuts, which is the potential's less what the bare slabs gain in DFT. Band edges are those of the unstrained bulk crystals in HSE06, plus any spin–orbit shift from r²SCAN in VASP, lined up by the atoms' potentials in each slab's middle, and followed to the interface along any field there.", "check_against_measurements": {"summary": "The valence offsets were compared with published measurements on 103 pairs, whatever face was measured, and the conduction offsets on 40, many of them derived from measured gaps. They were 0.91 and 0.93 eV off (root mean square). Half of the valence offsets were within 0.38 eV, but 19 missed by over 1 eV, and the worst by 3.9 eV. Sorted afterwards, those with a face that is said to be made neutral by a partly filled plane, or with a warning of a field, did no better than predicting no change, and those with a gap of over 6 eV were about 1.2 eV off. The work and the dipole are unchecked. About a fifth of the library was added after this comparison: most of its magnets, ordered alloys and semimetals, every crystal of over 24 atoms, and those with Pr, Nd or a noble gas.", "properties": {"valence offset": {"bar": "missed, with a mean error in a change of 0.92 eV, against a bar of 0.35 and 1.76 for predicting no change", "least_change_taken_as_resolved": "0.95 eV"}, "conduction offset": {"bar": "missed, with a mean error in a change of 0.70 eV, against a bar of 0.35 and 1.42 for predicting no change", "least_change_taken_as_resolved": "0.95 eV"}}}, "known_limit": "Our DFT code often warns that a k-mesh, which is shifted off Γ, lacks the crystal's symmetry. For 107 bulk crystals with that warning, the HSE06 gaps were within 0.1 eV of VASP's. Its effect on the slabs is untested.", "warnings": ["Nothing tests how far the two crystals would react in time, or whether this interface could be grown. Other faces, endings or oxygen contents can give very different values."], "caution": "Some of these results are doubtful; see the notes after them.", "substrate": {"formula": "PtGeSe", "space_group": "Pca2_1", "lattice_lengths_A": [6.037, 6.093, 6.01], "face": "(010)", "cells_in_the_ending": 1, "outer_planes_before_relaxing": "Se₂, Pt₂ at 0.8 Å, Ge₂ at 1.5 Å, Ge₂ at 3.0 Å", "on_the_relaxed_bare_face": "each element's outermost atom lies at a depth of 0.0 Å for Se, 0.9 Å for Pt and 1.4 Å for Ge", "hse06_gap_eV": 0.9, "r2scan_rvv10_gap_without_spin_orbit_coupling_eV": 0.67, "spin_orbit_coupling_included": true, "bare_ionisation_energy_eV": 5.89, "bare_electron_affinity_eV": 4.99}, "film": {"formula": "ZnAl2Te4", "space_group": "I-4", "lattice_lengths_A": [6.006, 6.006, 11.836], "face": "(100)", "cells_in_the_ending": 1, "outer_planes_before_relaxing": "Te₂, ZnAl₂ at 1.6 Å (the cut goes through a plane of Te₄, and leaves it partly filled, with Te₂)", "on_the_relaxed_bare_face": "each element's outermost atom lies at a depth of 0.0 Å for Te, 1.5 Å for Al and 2.0 Å for Zn", "note": "The lattice lengths are the unstrained crystal's, and the bare levels the strained film's.", "hse06_gap_eV": 2.2, "r2scan_rvv10_gap_without_spin_orbit_coupling_eV": 2.06, "spin_orbit_coupling_included": true, "bare_ionisation_energy_eV": 6.1, "bare_electron_affinity_eV": 3.91}, "fit": "1 cell of ZnAl₂Te₄(100) on 2 of PtGeSe(010), with [010] along [100], in 72.6 Å² and 138 atoms; the film is strained by +1.6% and +0.5% in the plane and −1.0% along its normal", "values": {"valence_offset_eV": -0.16, "conduction_offset_eV": 1.14, "work_of_separation_J_per_m2": 0.47, "shortest_distance_across_A": 2.65, "interface_dipole_eV": 0.06, "alignment": "straddling (type I), with the lower conduction edge in PtGeSe and the higher valence edge in PtGeSe"}, "standard_errors": {}, "definitions": {"valence_offset_eV": "The film's valence edge less the substrate's.", "conduction_offset_eV": "The film's conduction edge less the substrate's.", "work_of_separation_J_per_m2": "The energy to part the interface into two relaxed slabs, with the film still strained.", "shortest_distance_across_A": "The shortest distance between an atom of the substrate and one of the film.", "interface_dipole_eV": "How far joining raises the film's levels against the substrate's, from where a common vacuum level puts them."}, "search": ["the learned potential PET-MAD, with D3's dispersion, relaxed 32 placings, and has a work of separation of 0.51 J/m² for this one", "PtGeSe ends, before relaxing and in one cell of its face, in Se₂, Pt₂ at 0.8 Å, Ge₂ at 1.5 Å, Ge₂ at 3.0 Å", "ZnAl₂Te₄ ends, before relaxing and in one cell of its face, in Te₂, ZnAl₂ at 1.6 Å (the cut goes through a plane of Te₄, and leaves it partly filled, with Te₂)"], "other_endings": [], "bonding": "shortest distance across 2.65 Å (Al–Se, the film's atom first); contacts within 1.17 times their covalent radii and 0.7 Å of both atoms' shortest: Al–Se 1.4 per nm² at 2.65 Å, Te–Pt 2.8 per nm² at 2.68–2.69 Å", "structure": {"cell_A": [[0.0, 6.037, 0.0], [-12.02, 0.0, 0.0], [0.0, 0.0, 56.0]], "symbols": "Se Se Pt Pt Ge Ge Ge Ge Pt Pt Se Se Se Se Pt Pt Ge Ge Ge Ge Pt Pt Se Se Se Se Pt Pt Ge Ge Ge Ge Pt Pt Se Se Se Se Pt Pt Ge Ge Ge Ge Pt Pt Se Se Se Se Pt Pt Ge Ge Ge Ge Pt Pt Se Se Se Se Pt Pt Ge Ge Ge Ge Pt Pt Se Se Se Se Pt Pt Ge Ge Ge Ge Pt Pt Se Se Se Se Pt Pt Ge Ge Ge Ge Pt Pt Se Se Te Te Zn Al Al Te Te Te Te Zn Al Al Te Te Te Te Zn Al Al Te Te Te Te Zn Al Al Te Te Te Te Zn Al Al Te Te Te Te Zn Al Al Te Te", "substrate_atoms": 96, "positions_from_the_learned_potential_A": [[-2.3, 5.34, 6.96], [-5.3, 3.72, 6.96], [-6.03, 6.03, 7.83], [-3.03, 3.03, 7.83], [-3.73, 0.7, 8.37], [-0.72, 2.32, 8.37], [-0.76, 5.31, 10.01], [-3.76, 3.74, 10.01], [-3.01, 6.0, 10.67], [-6.02, 3.06, 10.67], [-5.33, 0.71, 11.41], [-2.32, 2.31, 11.41], [-2.31, 5.33, 13.09], [-5.32, 3.72, 13.09], [-5.99, 0.05, 13.84], [-2.98, 2.97, 13.84], [-3.71, 0.72, 14.54], [-0.71, 2.3, 14.54], [-0.71, 5.32, 16.07], [-3.71, 3.73, 16.07], [-2.98, 5.98, 16.77], [-5.99, 3.07, 16.77], [-5.32, 0.7, 17.52], [-2.31, 2.32, 17.52], [-2.31, 5.33, 19.18], [-5.32, 3.72, 19.18], [-5.99, 0.05, 19.93], [-2.98, 2.97, 19.93], [-3.71, 0.72, 20.63], [-0.71, 2.3, 20.63], [-0.71, 5.32, 22.16], [-3.71, 3.73, 22.16], [-2.98, 5.98, 22.86], [-5.99, 3.07, 22.86], [-5.32, 0.7, 23.61], [-2.31, 2.32, 23.61], [-2.31, 5.3, 25.28], [-5.32, 3.72, 25.29], [-6.0, 0.04, 26.03], [-2.98, 2.94, 26.06], [-3.73, 0.69, 26.69], [-0.69, 2.29, 26.7], [-0.72, 5.37, 28.25], [-3.76, 3.72, 28.3], [-3.02, 5.96, 28.89], [-6.0, 3.0, 28.88], [-5.28, 0.67, 29.78], [-2.29, 2.13, 29.82], [-8.31, 5.34, 6.96], [-11.31, 3.72, 6.96], [-0.02, 6.03, 7.83], [-9.04, 3.03, 7.83], [-9.74, 0.7, 8.37], [-6.73, 2.32, 8.37], [-6.77, 5.31, 10.01], [-9.77, 3.74, 10.01], [-9.02, 6.0, 10.67], [-0.01, 3.06, 10.67], [-11.34, 0.71, 11.41], [-8.33, 2.31, 11.41], [-8.32, 5.33, 13.09], [-11.33, 3.72, 13.09], [-12.0, 0.05, 13.84], [-8.99, 2.97, 13.84], [-9.72, 0.72, 14.54], [-6.72, 2.3, 14.54], [-6.72, 5.32, 16.07], [-9.72, 3.73, 16.07], [-8.99, 5.98, 16.77], [-12.0, 3.07, 16.77], [-11.33, 0.7, 17.52], [-8.32, 2.32, 17.52], [-8.32, 5.33, 19.18], [-11.33, 3.72, 19.18], [-12.0, 0.05, 19.93], [-8.99, 2.97, 19.93], [-9.72, 0.72, 20.63], [-6.72, 2.3, 20.63], [-6.72, 5.32, 22.16], [-9.72, 3.73, 22.16], [-8.99, 5.98, 22.86], [-12.0, 3.07, 22.86], [-11.33, 0.7, 23.61], [-8.32, 2.32, 23.61], [-8.33, 5.36, 25.28], [-11.33, 3.72, 25.27], [-12.01, 0.04, 25.99], [-9.02, 3.0, 26.03], [-9.75, 0.74, 26.71], [-6.76, 2.29, 26.67], [-6.69, 5.33, 28.32], [-9.75, 3.8, 28.3], [-9.01, 0.03, 28.93], [-0.02, 3.07, 28.9], [-11.31, 0.77, 29.68], [-8.28, 2.37, 29.75], [-2.96, 0.52, 49.04], [-6.05, 3.42, 48.95], [-2.03, 5.39, 47.03], [-7.02, 4.58, 46.96], [-4.44, 1.93, 47.54], [-9.13, 3.42, 45.98], [-11.94, 0.53, 45.95], [-5.87, 0.47, 45.74], [-3.15, 3.45, 45.73], [-7.55, 1.97, 44.35], [-1.49, 1.97, 44.37], [-10.54, 5.0, 44.35], [-3.09, 0.4, 42.96], [-5.93, 3.56, 42.94], [-11.94, 3.39, 42.8], [-9.09, 0.53, 42.79], [-1.51, 4.99, 41.39], [-7.51, 4.99, 41.39], [-4.51, 1.96, 41.38], [-9.1, 3.42, 39.99], [-11.94, 0.54, 39.97], [-5.93, 0.37, 39.83], [-3.08, 3.54, 39.81], [-7.52, 1.97, 38.42], [-1.5, 1.97, 38.42], [-10.52, 4.98, 38.41], [-3.09, 0.4, 37.02], [-5.93, 3.56, 36.99], [-11.94, 3.39, 36.86], [-9.09, 0.53, 36.84], [-1.56, 4.96, 35.39], [-7.44, 5.02, 35.43], [-4.52, 1.96, 35.45], [-9.14, 3.28, 34.32], [-0.04, 0.7, 34.05], [-5.93, 0.48, 33.85], [-3.2, 3.52, 33.79], [-7.99, 1.84, 32.39], [-1.5, 2.13, 32.3], [-10.38, 5.07, 32.83], [-0.21, 4.14, 31.36], [-8.27, 5.44, 31.42]], "relaxed_positions_A": [[-2.3, 5.34, 6.96], [-5.3, 3.72, 6.96], [-6.03, 6.03, 7.83], [-3.03, 3.03, 7.83], [-3.73, 0.7, 8.37], [-0.72, 2.32, 8.37], [-0.76, 5.31, 10.01], [-3.76, 3.74, 10.01], [-3.01, 6.0, 10.67], [-6.02, 3.06, 10.67], [-5.33, 0.71, 11.41], [-2.32, 2.31, 11.41], [-2.31, 5.33, 13.09], [-5.32, 3.72, 13.09], [-5.99, 0.05, 13.84], [-2.98, 2.97, 13.84], [-3.71, 0.72, 14.54], [-0.71, 2.3, 14.54], [-0.71, 5.32, 16.07], [-3.71, 3.73, 16.07], [-2.98, 5.98, 16.77], [-5.99, 3.07, 16.77], [-5.32, 0.7, 17.52], [-2.31, 2.32, 17.52], [-2.31, 5.33, 19.18], [-5.32, 3.72, 19.18], [-5.99, 0.05, 19.93], [-2.98, 2.97, 19.93], [-3.71, 0.72, 20.63], [-0.71, 2.3, 20.63], [-0.71, 5.32, 22.16], [-3.71, 3.73, 22.16], [-2.98, 5.98, 22.86], [-5.99, 3.07, 22.86], [-5.32, 0.7, 23.61], [-2.31, 2.32, 23.61], [-2.31, 5.3, 25.29], [-5.33, 3.72, 25.29], [-6.01, 0.04, 26.04], [-2.97, 2.94, 26.06], [-3.75, 0.7, 26.68], [-0.68, 2.29, 26.72], [-0.68, 5.37, 28.26], [-3.75, 3.71, 28.28], [-3.0, 5.96, 28.87], [-6.0, 3.01, 28.87], [-5.26, 0.67, 29.77], [-2.27, 2.13, 29.81], [-8.31, 5.34, 6.96], [-11.31, 3.72, 6.96], [-0.02, 6.03, 7.83], [-9.04, 3.03, 7.83], [-9.74, 0.7, 8.37], [-6.73, 2.32, 8.37], [-6.77, 5.31, 10.01], [-9.77, 3.74, 10.01], [-9.02, 6.0, 10.67], [-0.01, 3.06, 10.67], [-11.34, 0.71, 11.41], [-8.33, 2.31, 11.41], [-8.32, 5.33, 13.09], [-11.33, 3.72, 13.09], [-12.0, 0.05, 13.84], [-8.99, 2.97, 13.84], [-9.72, 0.72, 14.54], [-6.72, 2.3, 14.54], [-6.72, 5.32, 16.07], [-9.72, 3.73, 16.07], [-8.99, 5.98, 16.77], [-12.0, 3.07, 16.77], [-11.33, 0.7, 17.52], [-8.32, 2.32, 17.52], [-8.32, 5.33, 19.18], [-11.33, 3.72, 19.18], [-12.0, 0.05, 19.93], [-8.99, 2.97, 19.93], [-9.72, 0.72, 20.63], [-6.72, 2.3, 20.63], [-6.72, 5.32, 22.16], [-9.72, 3.73, 22.16], [-8.99, 5.98, 22.86], [-12.0, 3.07, 22.86], [-11.33, 0.7, 23.61], [-8.32, 2.32, 23.61], [-8.34, 5.36, 25.28], [-11.33, 3.73, 25.26], [-12.0, 0.06, 26.0], [-9.02, 3.0, 26.04], [-9.76, 0.75, 26.73], [-6.78, 2.29, 26.67], [-6.71, 5.34, 28.31], [-9.73, 3.79, 28.31], [-9.01, 0.02, 28.93], [0.01, 3.09, 28.91], [-11.29, 0.79, 29.72], [-8.27, 2.36, 29.73], [-2.95, 0.48, 49.1], [-6.03, 3.39, 49.01], [-2.01, 5.36, 47.08], [-7.01, 4.55, 47.01], [-4.43, 1.9, 47.6], [-9.11, 3.39, 46.03], [-11.93, 0.5, 46.0], [-5.86, 0.44, 45.8], [-3.14, 3.42, 45.79], [-7.53, 1.94, 44.41], [-1.47, 1.94, 44.42], [-10.52, 4.97, 44.4], [-3.07, 0.37, 43.02], [-5.91, 3.52, 42.99], [-11.93, 3.35, 42.86], [-9.08, 0.49, 42.84], [-1.49, 4.96, 41.44], [-7.5, 4.95, 41.44], [-4.49, 1.93, 41.43], [-9.08, 3.39, 40.04], [-11.92, 0.51, 40.02], [-5.92, 0.34, 39.88], [-3.07, 3.51, 39.87], [-7.5, 1.94, 38.47], [-1.49, 1.94, 38.47], [-10.5, 4.95, 38.46], [-3.07, 0.37, 37.07], [-5.91, 3.52, 37.04], [-11.93, 3.35, 36.91], [-9.08, 0.49, 36.89], [-1.54, 4.93, 35.44], [-7.43, 4.98, 35.48], [-4.49, 1.94, 35.51], [-9.12, 3.27, 34.34], [-0.03, 0.67, 34.08], [-5.9, 0.44, 33.91], [-3.18, 3.49, 33.83], [-7.95, 1.76, 32.51], [-1.48, 2.1, 32.33], [-10.38, 5.04, 32.84], [-0.25, 4.14, 31.37], [-8.27, 5.44, 31.43]], "largest_force_eV_per_A": 0.019}, "notes_on_the_results": {"warnings": ["ZnAl₂Te₄'s bare levels, and so the dipole, are those of its partly filled plane, and may be far from a real surface's. So may the line-up, where the crystals hardly bond.", "The joined cell has rearranged, moving an atom of Te in ZnAl₂Te₄ by 1.4 Å, and another search could end elsewhere."]}, "run_times": ["structure search with the learned potential PET-MAD and D3 (138 atoms): 384 s on 16 vCPUs (AMD EPYC).", "r²SCAN+rVV10 potentials and edges of a bulk crystal in our DFT code, 2 runs (7 to 12 atoms): 9 to 11 s each on 16 vCPUs (AMD EPYC, Intel Xeon).", "HSE06 band edges of a bulk crystal in our DFT code, 2 runs (7 to 12 atoms): 9 to 22 s each on 16 vCPUs (AMD EPYC).", "r²SCAN+rVV10 relaxation of a slab in our DFT code, 3 runs (42 to 138 atoms): 107 to 1,245 s each on 16 vCPUs (Intel Xeon).", "r²SCAN+rVV10 single point of a slab in our DFT code, 3 runs (42 to 138 atoms): 47 to 275 s each on 16 vCPUs (Intel Xeon)."]}